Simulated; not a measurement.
{"subject": "Diffusion of Ti in place of Si, with one Si vacancy, along the (211) twin boundary of WSi2 (C11b)", "series": ["Vacancies, alone or with a guest, diffusing along the (211) twin boundary of WSi2 (C11b), in which the moving element changes", "Diffusion of Ti in place of Si, with one Si vacancy, along grain boundaries of WSi2 (C11b), in which the boundary changes"], "method": "Plane-wave PAW r²SCAN, at a cutoff of 360 eV, with no spin–orbit coupling, zero-point energy, tunnelling or entropy. The periodic cell has 162 sites and one defect, 8.4 Å from its images. Its size is fixed, as are the atoms at its second boundary, 12.9 Å away. The perfect crystal's cell has 81 sites, and meshes that are about as dense. The perfect crystal's lowest form was also relaxed in r²SCAN in a cell of 432 sites. That changes its lowest energy by -0.50 eV in r²SCAN, -0.43 eV in PBEsol and -0.42 eV in RPBE, and the segregation energies count from there. The perfect crystal's barriers are still the smaller cell's. A learned potential proposed the defect's forms and the hops between them, some of several atoms at once, within about 4.5 Å of the boundary. An optimiser of ours then relaxed on r²SCAN's forces the forms that might be lowest, and the forms and saddles of the lowest routes, aiming at 0.03 eV/Å, on 4 k-points and with a Gaussian smearing of 0.25 eV. Those runs had no spin. It passed by those of the host's hops that the potential, corrected by the case's DFT results, put about 0.3 eV or more under their route's top. Hops in which atoms pass from site to site in a ring round the cell, or that take an antisite about half its width from the rest of the defect, were left out. Each relaxed hop was traced from end to end, in steps that move no atom by more than about 1 Å, so a short one may have no points but its ends and its top. No frequencies were calculated. Each energy is a single point on 27 k-points, with a search for lower electronic states, extrapolated from a smearing of 0.15 eV. There the program solves a few k-points and interpolates to the rest, and the search's trials take a coarser mesh. The other methods are such single points on r²SCAN's deciding structures, on 27 k-points, scaled to their own volume of WSi2: PBEsol (330 eV, lengths × 0.9988) and RPBE (330 eV, lengths × 1.011). Lengths, charges and moments are r²SCAN's. A route is a chain of hops that carries Ti on without end, at least partly along the named direction, and its migration barrier is its highest point over that defect's lowest form. A guest and its vacancy or extra atom travel together, within about half the cell's width, so routes on which they part are left out. Of the host's atoms only Si was sent from site to site, so forms and routes with antisites weren't sought, though any that turned up count. They could raise or lower the barrier. Each migration barrier counts from the lowest state in its own cell, so where the boundary binds the mover it can have a higher one than the crystal and still carry more.", "known_errors": "In random cases without a gap, a second search, twice as hard and on another potential, changed the easiest direction's value by 0.03 eV on average (2% of the mean value), and by over 0.1 eV in 4 of 32, and the other direction's by 0.02 eV on average (1% of the mean value), and by over 0.1 eV in 3 of 32. In tests, mostly of metals' grain boundaries, a new search in a cell of about twice the area changed the easiest direction's value by 0.15 eV on average (8% of the mean value), and by over 0.1 eV in 7 of 12, and the other direction's by 0.13 eV on average (6% of the mean value), and by over 0.1 eV in 3 of 11. One ordered boundary or interface at 0 K isn't a real one, which is more disordered and has many routes. In MoSi2 and WSi2 a defect's energy can converge slowly with the cell's size. So a weak binding's sign may differ at a lower coverage. ", "lab_check": "Too few measurements could be compared to pass or fail our migration barriers in conducting compounds. The mean error of r²SCAN was 1.56 eV for 3 loosely measured activation energies of guests in films of TiN (205% of their size, with all of ours too high). Such measurements disagree widely, and a film may have open gaps between its grains.", "clean_boundary": {"method": "r²SCAN", "crystal": "C11b", "disorientation_deg": 42.16, "energy_J_m2": 1.596, "excess_volume_A": 0.22, "work_of_separation_J_m2": 3.33, "roomiest_hole_radius_A": 2.23, "roomiest_hole_radius_in_the_bulk_A": 1.74, "repeat_in_coincidence_cells": 1, "found_by": "A search of 1,173 trials on interatomic potentials, ranked by the learned PET-MAD, varied the grains' slide, the boundary's number of atoms and its repeat, at the crystal's composition. r²SCAN relaxed the lowest candidates, and this is the lowest of those that ended soundly, or the simplest that ties with it."}, "in_the_perfect_crystal": [{"defect": "Ti in place of Si, with one Si vacancy", "searched": {"PET-MAD": {"starts": 42, "forms": 11, "paths": 26}, "r²SCAN": {"forms": 2, "paths": 2}}, "forms": [{"form": "A", "Ti": {"neighbours_A": {"W": [2.48, 2.56, 2.84, 2.84], "Si": [2.58, 2.58, 2.72, 2.72, 2.85, 3.0]}, "next_atom_beyond_those_A": 3.3, "Voronoi_volume_A3": 16.2, "from_the_nearest_Si_site_A": 0.69, "Bader_charge_e": 1.31}, "emptiest_Si_site_before_it_was_emptied": {"neighbours_A": {"Si": [2.58, 2.63, 2.63, 2.63, 2.63, 3.21, 3.21, 3.21, 3.21], "W": [2.61, 2.61, 2.61, 2.61, 2.61]}, "next_atom_beyond_those_A": 4.12, "Voronoi_volume_A3": 13.4}, "nearest_atom_to_that_site_now_A": 1.94, "Ti_to_that_A": 1.94, "over_the_lowest_form_eV": {"r²SCAN": 0.0}}, {"form": "B", "Ti": {"neighbours_A": {"Si": [2.6, 2.61, 2.61, 2.66, 2.66, 3.18, 3.18, 3.28], "W": [2.63, 2.66, 2.66, 2.68, 2.68]}, "next_atom_beyond_those_A": 4.04, "Voronoi_volume_A3": 14.0, "from_the_nearest_Si_site_A": 0.04, "Bader_charge_e": 1.29}, "emptiest_Si_site_before_it_was_emptied": {"neighbours_A": {"Si": [2.58, 2.63, 2.63, 2.63, 2.63, 3.21, 3.21, 3.21, 3.21], "W": [2.61, 2.61, 2.61, 2.61, 2.61]}, "next_atom_beyond_those_A": 4.12, "Voronoi_volume_A3": 13.4}, "nearest_atom_to_that_site_now_A": 2.46, "Ti_to_that_A": 3.18, "over_the_lowest_form_eV": {"r²SCAN": 0.89}}], "main_hops": [{"hop": 1, "between_forms": ["A", "A"], "atoms_that_move_A": [["Ti", 1.27]], "Ti_at_the_top": {"neighbours_A": {"W": [2.47, 2.47], "Si": [2.6, 2.6, 2.6, 2.6]}, "next_atom_beyond_those_A": 3.19, "Voronoi_volume_A3": 16.7, "Bader_charge_e": 1.31}, "top_over_its_two_ends_eV": {"r²SCAN": [0.18, 0.18]}, "top_over_the_lowest_form_eV": {"r²SCAN": 0.18}}, {"hop": 2, "between_forms": ["A", "B"], "atoms_that_move_A": [["Si", 2.36]], "Si_at_the_top": {"neighbours_A": {"W": [2.37, 2.44, 2.84], "Si": [2.43, 2.5, 2.82], "Ti": [2.67]}, "next_atom_beyond_those_A": 3.15, "Voronoi_volume_A3": 16.3, "Bader_charge_e": -0.04}, "top_over_its_two_ends_eV": {"r²SCAN": [1.25, 0.36]}, "top_over_the_lowest_form_eV": {"r²SCAN": 1.25}}], "lowest_route_in_any_direction": {"hops_in_a_repeat": 10, "repeat_A": 4.54, "highest_hop": 2, "migration_barrier_eV": {"r²SCAN": 1.25, "PBEsol": 1.24, "RPBE": 1.17}}}], "at_the_boundary": [{"defect": "Ti in place of Si, with one Si vacancy", "searched": {"PET-MAD": {"starts": 169, "forms": 147, "paths": 249}, "r²SCAN": {"forms": 27, "paths": 15}}, "forms": [{"form": "A", "Ti": {"height_A": 0.0, "neighbours_A": {"Si": [2.6, 2.67, 2.69, 2.71, 2.72, 3.12, 3.13], "W": [2.66, 2.7, 2.71, 2.79, 3.19, 3.2]}, "next_atom_beyond_those_A": 3.64, "Voronoi_volume_A3": 15.4, "from_the_nearest_Si_site_A": 0.07, "Bader_charge_e": 1.33}, "emptiest_Si_site_before_it_was_emptied": {"height_A": 1.21, "neighbours_A": {"Si": [2.43, 2.51, 2.62, 2.67, 2.73], "W": [2.48, 2.6, 2.61, 2.67]}, "next_atom_beyond_those_A": 3.06, "Voronoi_volume_A3": 13.9}, "nearest_atom_to_that_site_now_A": 2.3, "Ti_to_that_A": 5.69, "over_the_lowest_form_eV": {"r²SCAN": 0.0}}, {"form": "B", "Ti": {"height_A": 0.0, "neighbours_A": {"Si": [2.58, 2.68, 2.68, 2.7, 2.7], "W": [2.67, 2.67, 2.72, 2.73]}, "next_atom_beyond_those_A": 3.12, "Voronoi_volume_A3": 15.3, "from_the_nearest_Si_site_A": 0.04, "Bader_charge_e": 1.32}, "emptiest_Si_site_before_it_was_emptied": {"height_A": 0.0, "neighbours_A": {"Si": [2.4, 2.4, 2.57, 2.78, 2.78], "W": [2.47, 2.48, 2.48, 2.5]}, "next_atom_beyond_those_A": 3.38, "Voronoi_volume_A3": 13.2}, "nearest_atom_to_that_site_now_A": 2.24, "Ti_to_that_A": 3.91, "over_the_lowest_form_eV": {"r²SCAN": 0.03}}, {"form": "C", "Ti": {"height_A": 0.09, "neighbours_A": {"Si": [2.58, 2.6, 2.69, 2.72, 3.05, 3.21], "W": [2.66, 2.7, 2.74, 2.8, 3.11]}, "next_atom_beyond_those_A": 3.28, "Voronoi_volume_A3": 16.2, "from_the_nearest_Si_site_A": 0.11, "Bader_charge_e": 1.3}, "emptiest_Si_site_before_it_was_emptied": {"height_A": 1.21, "neighbours_A": {"Si": [2.43, 2.51, 2.62, 2.67, 2.73], "W": [2.48, 2.6, 2.61, 2.67]}, "next_atom_beyond_those_A": 3.06, "Voronoi_volume_A3": 13.9}, "nearest_atom_to_that_site_now_A": 2.23, "Ti_to_that_A": 2.65, "over_the_lowest_form_eV": {"r²SCAN": 0.45}}, {"form": "D", "Ti": {"height_A": 1.04, "neighbours_A": {"Si": [2.39, 2.64, 2.67, 2.68], "W": [2.64, 2.66, 2.72, 2.74]}, "next_atom_beyond_those_A": 3.17, "Voronoi_volume_A3": 16.3, "from_the_nearest_Si_site_A": 0.19, "Bader_charge_e": 1.23}, "emptiest_Si_site_before_it_was_emptied": {"height_A": 0.0, "neighbours_A": {"Si": [2.57, 2.67, 2.67, 2.73, 2.73], "W": [2.63, 2.63, 2.7, 2.75]}, "next_atom_beyond_those_A": 3.18, "Voronoi_volume_A3": 15.3}, "nearest_atom_to_that_site_now_A": 2.35, "Ti_to_that_A": 2.62, "over_the_lowest_form_eV": {"r²SCAN": 2.09}}, {"form": "E", "Ti": {"height_A": 2.35, "neighbours_A": {"Si": [2.56, 2.64, 2.68, 2.73, 2.99, 3.07, 3.16], "W": [2.58, 2.65, 2.78, 2.83, 2.87]}, "next_atom_beyond_those_A": 3.38, "Voronoi_volume_A3": 15.6, "from_the_nearest_Si_site_A": 0.27, "Bader_charge_e": 1.31}, "emptiest_Si_site_before_it_was_emptied": {"height_A": 1.99, "neighbours_A": {"Si": [2.4, 2.58, 2.62, 2.63, 2.64], "W": [2.58, 2.6, 2.61, 2.63, 2.65]}, "next_atom_beyond_those_A": 3.23, "Voronoi_volume_A3": 13.4}, "nearest_atom_to_that_site_now_A": 2.12, "Ti_to_that_A": 2.37, "over_the_lowest_form_eV": {"r²SCAN": 2.12}}, {"form": "F", "Ti": {"height_A": 2.23, "neighbours_A": {"Si": [2.45, 2.51, 2.66, 2.74, 2.8], "W": [2.56, 2.6, 2.66, 2.87, 2.91]}, "next_atom_beyond_those_A": 3.32, "Voronoi_volume_A3": 15.5, "from_the_nearest_Si_site_A": 0.32, "Bader_charge_e": 1.25}, "emptiest_Si_site_before_it_was_emptied": {"height_A": 2.45, "neighbours_A": {"Si": [2.58, 2.59, 2.64, 2.66, 2.78, 3.09, 3.18, 3.2, 3.24], "W": [2.58, 2.61, 2.62, 2.63, 2.74]}, "next_atom_beyond_those_A": 4.09, "Voronoi_volume_A3": 13.9}, "nearest_atom_to_that_site_now_A": 2.4, "Ti_to_that_A": 2.4, "over_the_lowest_form_eV": {"r²SCAN": 2.4}}], "main_hops": [{"hop": 1, "between_forms": ["one that isn't listed", "one that isn't listed"], "atoms_that_move_A": [["Si", 2.52]], "Si_at_the_top": {"height_A": 2.54, "neighbours_A": {"Si": [2.35, 2.42, 2.47], "W": [2.37, 2.45, 2.76]}, "next_atom_beyond_those_A": 3.15, "Voronoi_volume_A3": 16.2, "Bader_charge_e": -0.02}, "top_over_the_lowest_form_eV": {"r²SCAN": 2.87}}, {"hop": 2, "between_forms": ["one that isn't listed", "one that isn't listed"], "atoms_that_move_A": [["Si", 2.22]], "Si_at_the_top": {"height_A": 2.03, "neighbours_A": {"W": [2.43, 2.44, 2.47, 2.49], "Si": [2.85, 2.87]}, "next_atom_beyond_those_A": 3.28, "Voronoi_volume_A3": 17.5, "Bader_charge_e": -0.05}, "top_over_the_lowest_form_eV": {"r²SCAN": 2.87}}, {"hop": 3, "between_forms": ["F", "one that isn't listed"], "atoms_that_move_A": [["Si", 3.09]], "Si_at_the_top": {"height_A": 1.51, "neighbours_A": {"Si": [2.36, 2.45, 2.47], "W": [2.42, 2.51]}, "next_atom_beyond_those_A": 2.81, "Voronoi_volume_A3": 16.6, "Bader_charge_e": -0.09}, "top_over_the_lowest_form_eV": {"r²SCAN": 2.92}}, {"hop": 4, "between_forms": ["F", "E"], "atoms_that_move_A": [["Ti", 2.14]], "Ti_at_the_top": {"height_A": 2.37, "neighbours_A": {"Si": [2.42, 2.51, 2.54], "W": [2.43, 2.53]}, "next_atom_beyond_those_A": 3.03, "Voronoi_volume_A3": 17.1, "Bader_charge_e": 1.26}, "top_over_its_two_ends_eV": {"r²SCAN": [0.55, 0.84]}, "top_over_the_lowest_form_eV": {"r²SCAN": 2.96}}, {"hop": 5, "between_forms": ["C", "D"], "atoms_that_move_A": [["Ti", 2.54]], "Ti_at_the_top": {"height_A": 0.78, "neighbours_A": {"Si": [2.41], "W": [2.48, 2.53, 2.54]}, "next_atom_beyond_those_A": 3.14, "Voronoi_volume_A3": 18.5, "Bader_charge_e": 1.15}, "top_over_its_two_ends_eV": {"r²SCAN": [2.93, 1.29]}, "top_over_the_lowest_form_eV": {"r²SCAN": 3.38}}], "lowest_route_along_[1-20]": {"hops_in_a_repeat": 20, "repeat_A": {"[1-20]": 7.18, "[21-5]": 0.0}, "highest_hop": 4, "migration_barrier_eV": {"r²SCAN": 2.96, "PBEsol": 3.0, "RPBE": 2.76}}, "lowest_route_along_[21-5]": {"hops_in_a_repeat": 11, "repeat_A": {"[1-20]": 2.15, "[21-5]": 3.97}, "highest_hop": 5, "migration_barrier_eV": {"r²SCAN": 3.38, "PBEsol": 3.32, "RPBE": 3.15}}}], "result": {"in the perfect crystal": {"migration_barrier_eV": {"r²SCAN": 1.25, "PBEsol": 1.24, "RPBE": 1.17}}, "along [1-20]": {"migration_barrier_eV": {"r²SCAN": 2.96, "PBEsol": 3.0, "RPBE": 2.76}}, "along [21-5]": {"migration_barrier_eV": {"r²SCAN": 3.38, "PBEsol": 3.32, "RPBE": 3.15}}, "segregation_energy_eV_negative_if_bound": {"r²SCAN": -1.92, "PBEsol": -1.89, "RPBE": -1.7}, "easiest_direction_less_the_perfect_crystal_eV": {"r²SCAN": 1.71, "PBEsol": 1.76, "RPBE": 1.58}, "agreement": "The methods agree on the sign. In r²SCAN, PBEsol and RPBE the migration barrier is higher along the boundary. They span 0.18 eV, or 10% of the largest.", "log10_rates": {"about": "The common logarithm of (kT/h) exp(−E/kT), per second, with that migration barrier as E. The prefactor is assumed, and entropies and correlation are left out, so it may be off by a few powers of ten. It's for a defect that is already there.", "at_100_C": {"easiest direction": {"r²SCAN": -27.1, "PBEsol": -27.6, "RPBE": -24.4, "spread": 3.2}, "perfect crystal": {"r²SCAN": -4.0, "PBEsol": -3.9, "RPBE": -2.9, "spread": 1.1}}, "at_400_C": {"easiest direction": {"r²SCAN": -9.0, "PBEsol": -9.3, "RPBE": -7.5, "spread": 1.8}, "perfect crystal": {"r²SCAN": 3.8, "PBEsol": 3.9, "RPBE": 4.4, "spread": 0.6}}}}, "structures": {"of": "Ti in place of Si, with one Si vacancy, at the boundary, relaxed in r²SCAN", "cell_A": [[9.3358, 3.9674, 0.0], [-2.8725, 7.9348, 0.0], [0.0, 0.0, 25.8618]], "boundary_at_z_A": 12.93, "symbols": "W W W W W W W W W Si Si Si Si Si Si Si Si Si Si Si Si Si Si Si Si Si Si W W W W W W W W W W W W W W W W W W W W W W W W W W W W W W W W W W W W W W W W W W W W W Si Si Si Si Si Si Si Si Si Si Si Si Si Si Si Si Si Si Si Si Si Si Si Si Si Si Si Si Si Si Si Si Si Si Si Si Si Si Si Si Si Si Si Si Si Si Si Si Si Si Si Si Si Si Si Si Si Si Si Si Si Si Si Si Si Si Si Si Si Si Si Si Si Si Si Si Si Si Si Si Si Si Si Si Si Si Si Si Ti", "lowest_form_A": [[5.83, -1.08, 0.0], [2.89, -0.89, 1.57], [2.89, -0.89, 24.29], [7.98, 2.88, 0.0], [5.04, 3.08, 1.57], [5.04, 3.08, 24.29], [10.14, 6.85, 0.0], [7.2, 7.05, 1.57], [7.2, 7.05, 24.29], [1.05, 0.14, 0.0], [3.85, -2.56, 0.0], [2.86, 1.69, 1.21], [5.04, 0.48, 1.99], [5.04, 0.48, 23.87], [2.86, 1.69, 24.65], [3.21, 4.11, 0.0], [6.0, 1.41, 0.0], [5.01, 5.66, 1.21], [7.2, 4.45, 1.99], [7.2, 4.45, 23.87], [5.01, 5.66, 24.65], [5.36, 8.08, 0.0], [8.16, 5.38, 0.0], [7.16, 9.62, 1.21], [9.35, 8.41, 1.99], [9.35, 8.41, 23.87], [7.16, 9.62, 24.65], [2.14, 3.31, 2.96], [4.3, -0.4, 4.34], [1.42, -0.13, 5.77], [5.73, 0.13, 7.16], [2.86, 0.4, 8.57], [5.01, -3.32, 9.99], [4.22, 0.92, 11.35], [1.43, 1.07, 12.97], [4.29, 0.91, 14.5], [5.08, -3.31, 15.91], [2.91, 0.39, 17.28], [5.77, 0.13, 18.7], [1.46, -0.13, 20.09], [4.32, -0.4, 21.52], [2.15, 3.31, 22.9], [4.29, 7.28, 2.96], [6.46, 3.57, 4.34], [3.58, 3.84, 5.76], [7.88, 4.1, 7.16], [5.0, 4.36, 8.56], [7.17, 0.62, 9.98], [6.36, 4.78, 11.34], [3.52, 5.06, 12.93], [6.52, 4.84, 14.45], [7.23, 0.63, 15.86], [5.07, 4.36, 17.27], [7.92, 4.09, 18.7], [3.62, 3.84, 20.09], [6.48, 3.57, 21.52], [4.31, 7.28, 22.9], [6.45, 11.25, 2.96], [8.61, 7.54, 4.34], [5.74, 7.8, 5.76], [10.03, 8.06, 7.18], [7.15, 8.33, 8.58], [9.31, 4.58, 9.97], [8.61, 8.91, 11.36], [5.73, 9.04, 12.93], [8.66, 8.81, 14.47], [9.38, 4.62, 15.92], [7.21, 8.32, 17.26], [10.08, 8.06, 18.7], [5.77, 7.8, 20.09], [8.63, 7.53, 21.52], [6.46, 11.25, 22.9], [5.06, -2.06, 2.46], [2.12, 0.74, 3.43], [4.31, 2.17, 3.87], [4.29, -2.95, 4.86], [1.43, 2.44, 5.28], [3.57, 1.27, 6.24], [3.57, -1.27, 6.71], [5.72, -2.45, 7.67], [2.84, 2.95, 8.12], [2.84, -2.18, 9.06], [5.03, -0.75, 9.51], [2.12, -0.49, 10.93], [4.33, -1.65, 11.7], [3.33, 2.59, 12.95], [4.36, -1.7, 14.16], [2.18, -0.48, 14.92], [2.14, 2.06, 15.37], [5.09, -0.75, 16.34], [2.9, -2.18, 16.79], [2.91, 2.95, 17.76], [5.78, -2.44, 18.19], [3.62, -1.27, 19.15], [3.61, 1.27, 19.62], [1.46, 2.44, 20.59], [4.32, -2.95, 21.01], [4.33, 2.17, 21.99], [2.14, 0.74, 22.43], [5.07, -2.06, 23.41], [7.21, 1.9, 2.45], [4.28, 4.71, 3.43], [6.46, 6.14, 3.87], [6.45, 1.02, 4.85], [3.59, 6.4, 5.28], [5.73, 5.24, 6.24], [5.73, 2.7, 6.7], [7.88, 1.52, 7.66], [5.02, 6.9, 8.12], [5.0, 1.79, 9.06], [7.18, 3.21, 9.49], [4.24, 6.05, 10.54], [4.28, 3.48, 10.92], [6.46, 2.25, 11.69], [8.38, 3.95, 12.66], [5.54, 6.51, 12.9], [6.56, 2.28, 14.13], [4.35, 3.49, 14.92], [4.31, 6.04, 15.28], [7.25, 3.22, 16.33], [5.06, 1.8, 16.78], [5.07, 6.91, 17.74], [7.92, 1.52, 18.19], [5.77, 2.7, 19.15], [5.77, 5.24, 19.61], [3.62, 6.41, 20.58], [6.48, 1.02, 21.01], [6.48, 6.14, 21.99], [4.3, 4.71, 22.43], [7.22, 1.9, 23.41], [9.37, 5.87, 2.46], [6.44, 8.68, 3.43], [8.62, 10.11, 3.87], [8.6, 4.99, 4.85], [5.74, 10.37, 5.28], [7.88, 9.21, 6.25], [7.89, 6.66, 6.72], [10.02, 5.5, 7.68], [7.16, 10.9, 8.14], [7.17, 5.75, 9.12], [9.26, 7.16, 9.66], [6.4, 9.99, 10.5], [6.59, 7.41, 10.96], [11.35, 6.02, 10.53], [10.4, 7.7, 12.72], [7.64, 10.52, 12.96], [8.74, 6.18, 14.01], [6.53, 7.43, 14.88], [6.48, 9.99, 15.35], [9.39, 7.18, 16.3], [7.22, 5.75, 16.76], [7.22, 10.88, 17.76], [10.08, 5.5, 18.19], [7.93, 6.66, 19.14], [7.92, 9.2, 19.61], [5.77, 10.37, 20.58], [8.63, 4.98, 21.01], [8.64, 10.11, 21.99], [6.45, 8.68, 22.43], [9.38, 5.87, 23.41], [6.18, -0.1, 12.93]], "top_of_the_easiest_route_A": [[5.83, -1.08, 0.0], [2.89, -0.89, 1.57], [2.89, -0.89, 24.29], [7.98, 2.88, 0.0], [5.04, 3.08, 1.57], [5.04, 3.08, 24.29], [10.14, 6.85, 0.0], [7.2, 7.05, 1.57], [7.2, 7.05, 24.29], [1.05, 0.14, 0.0], [3.85, -2.56, 0.0], [2.86, 1.69, 1.21], [5.04, 0.48, 1.99], [5.04, 0.48, 23.87], [2.86, 1.69, 24.65], [3.21, 4.11, 0.0], [6.0, 1.41, 0.0], [5.01, 5.66, 1.21], [7.2, 4.45, 1.99], [7.2, 4.45, 23.87], [5.01, 5.66, 24.65], [5.36, 8.08, 0.0], [8.16, 5.38, 0.0], [7.16, 9.62, 1.21], [9.35, 8.41, 1.99], [9.35, 8.41, 23.87], [7.16, 9.62, 24.65], [2.15, 3.32, 2.95], [4.31, -0.4, 4.34], [1.44, -0.13, 5.76], [5.75, 0.13, 7.15], [2.87, 0.38, 8.57], [5.08, -3.35, 9.98], [4.36, 0.87, 11.38], [1.33, 1.07, 12.99], [4.31, 0.86, 14.5], [5.05, -3.34, 15.88], [2.89, 0.38, 17.29], [5.75, 0.12, 18.7], [1.45, -0.14, 20.1], [4.31, -0.4, 21.53], [2.15, 3.31, 22.91], [4.3, 7.28, 2.95], [6.46, 3.57, 4.33], [3.59, 3.84, 5.76], [7.88, 4.11, 7.12], [5.04, 4.36, 8.57], [7.16, 0.62, 9.96], [6.46, 4.84, 11.34], [3.53, 5.03, 12.94], [6.47, 4.85, 14.48], [7.2, 0.64, 15.9], [5.04, 4.35, 17.27], [7.9, 4.08, 18.71], [3.6, 3.83, 20.1], [6.47, 3.56, 21.52], [4.3, 7.28, 22.91], [6.46, 11.25, 2.95], [8.62, 7.54, 4.33], [5.74, 7.81, 5.75], [10.06, 8.08, 7.15], [7.2, 8.34, 8.56], [9.24, 4.75, 9.84], [8.73, 8.67, 11.53], [5.68, 9.02, 12.98], [8.63, 8.8, 14.55], [9.36, 4.6, 15.93], [7.19, 8.32, 17.29], [10.06, 8.05, 18.71], [5.75, 7.8, 20.1], [8.62, 7.53, 21.52], [6.46, 11.24, 22.91], [5.06, -2.06, 2.45], [2.13, 0.75, 3.42], [4.32, 2.17, 3.87], [4.31, -2.94, 4.84], [1.45, 2.45, 5.26], [3.58, 1.26, 6.25], [3.59, -1.27, 6.71], [5.76, -2.44, 7.68], [2.88, 2.93, 8.11], [2.94, -2.21, 9.1], [5.06, -0.74, 9.53], [2.11, 1.89, 10.52], [4.28, -1.68, 11.66], [6.18, -0.17, 12.9], [3.34, 2.51, 12.89], [4.36, -1.71, 14.13], [2.15, -0.49, 14.95], [2.13, 2.04, 15.37], [5.06, -0.76, 16.35], [2.88, -2.19, 16.81], [2.89, 2.94, 17.76], [5.75, -2.45, 18.2], [3.6, -1.28, 19.17], [3.6, 1.26, 19.63], [1.45, 2.43, 20.6], [4.31, -2.96, 21.02], [4.32, 2.17, 22.0], [2.13, 0.74, 22.44], [5.07, -2.06, 23.42], [7.22, 1.91, 2.45], [4.29, 4.71, 3.43], [6.47, 6.15, 3.86], [6.46, 1.02, 4.84], [3.6, 6.41, 5.27], [5.74, 5.25, 6.24], [5.75, 2.7, 6.71], [7.91, 1.53, 7.69], [5.04, 6.93, 8.1], [5.02, 1.79, 9.07], [7.3, 3.19, 9.51], [4.29, 6.02, 10.48], [4.33, 3.46, 10.94], [6.56, 2.27, 11.68], [8.32, 3.78, 12.84], [5.52, 6.52, 12.88], [6.5, 2.25, 14.14], [4.32, 3.46, 14.89], [4.29, 6.01, 15.36], [7.22, 3.21, 16.34], [5.03, 1.78, 16.79], [5.04, 6.9, 17.76], [7.9, 1.52, 18.2], [5.75, 2.69, 19.16], [5.75, 5.22, 19.62], [3.6, 6.4, 20.59], [6.46, 1.01, 21.02], [6.47, 6.14, 22.0], [4.29, 4.71, 22.44], [7.22, 1.9, 23.42], [9.37, 5.88, 2.45], [6.44, 8.68, 3.43], [8.63, 10.11, 3.86], [8.61, 4.99, 4.84], [5.75, 10.38, 5.26], [7.9, 9.22, 6.24], [7.9, 6.69, 6.71], [10.06, 5.52, 7.6], [7.12, 10.89, 8.09], [7.12, 5.8, 9.05], [9.4, 7.2, 9.53], [6.47, 7.61, 10.93], [8.64, 6.18, 11.71], [10.53, 7.73, 13.07], [7.74, 10.46, 12.97], [8.67, 6.22, 14.16], [6.46, 7.44, 14.91], [6.45, 9.98, 15.37], [9.37, 7.16, 16.38], [7.18, 5.74, 16.79], [7.2, 10.87, 17.78], [10.06, 5.48, 18.21], [7.91, 6.65, 19.16], [7.9, 9.19, 19.63], [5.76, 10.37, 20.59], [8.62, 4.98, 21.02], [8.63, 10.1, 22.0], [6.44, 8.67, 22.44], [9.37, 5.87, 23.42], [1.18, -1.16, 10.56]]}, "run_times": ["search for forms and paths on the learned potential PET-MAD (161 atoms): 2,369 s on 16 vCPUs (AMD EPYC).", "force constants on the learned potential PET-MAD, from which DFT's optimiser starts, 8 runs (161 atoms): 41 to 479 s each on 8 vCPUs (AMD EPYC, Intel Xeon).", "r²SCAN relaxations of forms, paths and saddles in the DFT code, 8 runs (161 atoms): 13 to 128 s each on one H100.", "search for forms and paths on the learned potential PET-MAD, 9 runs (80 to 161 atoms): 2 to 941 s each on 8 vCPUs (AMD EPYC, Intel Xeon).", "r²SCAN single point, with a search for lower electronic states, in the DFT code, 14 runs (161 to 432 atoms): 28 to 82 s each on one H100.", "PBEsol stresses of the perfect crystal, for its lattice, in the DFT code (3 atoms): 22 s on 16 vCPUs (AMD EPYC).", "PBEsol single point, with a search for lower electronic states, in the DFT code, 7 runs (161 to 432 atoms): 19 to 29 s each on one H100.", "RPBE stresses of the perfect crystal, for its lattice, in the DFT code (3 atoms): 25 s on 16 vCPUs (AMD EPYC).", "RPBE single point, with a search for lower electronic states, in the DFT code, 8 runs (161 to 432 atoms): 17 to 31 s each on one H100.", "PBEsol single point, with a search for lower electronic states, in the DFT code (162 atoms): 15 s on one H200.", "r²SCAN relaxations of forms, paths and saddles in the DFT code, 3 runs (80 atoms): 167 to 348 s each on 8 vCPUs (AMD EPYC, AMD EPYC 9755).", "r²SCAN single point, with a search for lower electronic states, in the DFT code, 6 runs (80 to 81 atoms): 243 to 375 s each on 8 vCPUs (AMD EPYC, AMD EPYC 9755, Intel Xeon).", "PBEsol single point, with a search for lower electronic states, in the DFT code, 4 runs (80 to 81 atoms): 87 to 138 s each on 8 vCPUs (AMD EPYC, AMD EPYC 9755).", "RPBE single point, with a search for lower electronic states, in the DFT code, 4 runs (80 to 81 atoms): 95 to 172 s each on 8 vCPUs (AMD EPYC, AMD EPYC 9755, Intel Xeon 6975P-C).", "r²SCAN relaxation (80 atoms): 107 s on 8 vCPUs (Intel Xeon).", "r²SCAN relaxation (431 atoms): 18 s on one H100."]}